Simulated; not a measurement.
{"material": "I-42d ZnGeP₂(110) on Fm-3m CaF₂(110)", "family": "junctions of semiconductors and insulators", "design": {"substrate": "CaF2", "film": "ZnGeP2", "fit": 1}, "method": "One abrupt interface between two stoichiometric slabs in vacuum, at 0 K, with the film strained to the substrate. Indices are on the axes of each space group's standard setting. Each crystal was relaxed beforehand in r²SCAN+rVV10 in VASP. The learned potential PET-MAD ranked its faces and endings, and with D3 chose the arrangement, and but for magnetic metals and some other magnets set the film's thinning and inner displacements and each slab's far face, which DFT holds as they are. r²SCAN+rVV10 in our DFT code (PAW, 480 eV, dipole correction) relaxed up to 6 Å on each side of the interface, and the same atoms of each slab alone, for up to three pairs of endings. The values are those of the pair with the highest work of separation less the cost of its two cuts, which is the potential's less what the bare slabs gain in DFT. Band edges are those of the unstrained bulk crystals in HSE06, plus any spin–orbit shift from r²SCAN in VASP, lined up by the atoms' potentials in each slab's middle, and followed to the interface along any field there.", "check_against_measurements": {"summary": "The valence offsets were compared with published measurements on 103 pairs, whatever face was measured, and the conduction offsets on 40, many of them derived from measured gaps. They were 0.91 and 0.93 eV off (root mean square). Half of the valence offsets were within 0.38 eV, but 19 missed by over 1 eV, and the worst by 3.9 eV. Sorted afterwards, those with a face that is said to be made neutral by a partly filled plane, or with a warning of a field, did no better than predicting no change, and those with a gap of over 6 eV were about 1.2 eV off. The work and the dipole are unchecked. About a fifth of the library was added after this comparison: most of its magnets, ordered alloys and semimetals, every crystal of over 24 atoms, and those with Pr, Nd or a noble gas.", "properties": {"valence offset": {"bar": "missed, with a mean error in a change of 0.92 eV, against a bar of 0.35 and 1.76 for predicting no change", "least_change_taken_as_resolved": "0.95 eV"}, "conduction offset": {"bar": "missed, with a mean error in a change of 0.70 eV, against a bar of 0.35 and 1.42 for predicting no change", "least_change_taken_as_resolved": "0.95 eV"}}}, "known_limit": "Our DFT code often warns that a k-mesh, which is shifted off Γ, lacks the crystal's symmetry. For 107 bulk crystals with that warning, the HSE06 gaps were within 0.1 eV of VASP's. Its effect on the slabs is untested.", "warnings": ["Nothing tests how far the two crystals would react in time, or whether this interface could be grown. Other faces, endings or oxygen contents can give very different values."], "substrate": {"formula": "CaF2", "space_group": "Fm-3m", "lattice_lengths_A": [5.427, 5.427, 5.427], "face": "(110)", "cells_in_the_ending": 1, "outer_planes_before_relaxing": "CaF₂, CaF₂ at 1.9 Å", "on_the_relaxed_bare_face": "each element's outermost atom lies at a depth of 0.0 Å for F and 0.2 Å for Ca", "hse06_gap_eV": 9.49, "r2scan_rvv10_gap_without_spin_orbit_coupling_eV": 7.94, "spin_orbit_coupling_included": false, "bare_ionisation_energy_eV": 8.77, "bare_electron_affinity_eV": -0.72}, "film": {"formula": "ZnGeP2", "space_group": "I-42d", "lattice_lengths_A": [5.432, 5.432, 10.681], "face": "(110)", "cells_in_the_ending": 1, "outer_planes_before_relaxing": "ZnGeP₂, ZnGeP₂ at 1.9 Å", "on_the_relaxed_bare_face": "each element's outermost atom lies at a depth of 0.0 Å for P, 0.7 Å for Zn and 0.8 Å for Ge", "note": "The lattice lengths are the unstrained crystal's, and the bare levels the strained film's.", "hse06_gap_eV": 1.87, "r2scan_rvv10_gap_without_spin_orbit_coupling_eV": 1.39, "spin_orbit_coupling_included": true, "bare_ionisation_energy_eV": 5.71, "bare_electron_affinity_eV": 3.85}, "fit": "1 cell of ZnGeP₂(110) on 2 of CaF₂(110), with [1-1-1] along [1-1-2], in 41.6 Å² and 108 atoms; the film is strained by +1.6% and −0.1% in the plane and −0.4% along its normal", "values": {"valence_offset_eV": 5.31, "conduction_offset_eV": -2.31, "work_of_separation_J_per_m2": 0.71, "shortest_distance_across_A": 1.92, "interface_dipole_eV": 2.25, "alignment": "straddling (type I), with the lower conduction edge in ZnGeP₂ and the higher valence edge in ZnGeP₂"}, "standard_errors": {}, "definitions": {"valence_offset_eV": "The film's valence edge less the substrate's.", "conduction_offset_eV": "The film's conduction edge less the substrate's.", "work_of_separation_J_per_m2": "The energy to part the interface into two relaxed slabs, with the film still strained.", "shortest_distance_across_A": "The shortest distance between an atom of the substrate and one of the film.", "interface_dipole_eV": "How far joining raises the film's levels against the substrate's, from where a common vacuum level puts them."}, "search": ["the learned potential PET-MAD, with D3's dispersion, relaxed 32 placings, and has a work of separation of 0.88 J/m² for this one", "CaF₂ ends, before relaxing and in one cell of its face, in CaF₂, CaF₂ at 1.9 Å", "ZnGeP₂ ends, before relaxing and in one cell of its face, in ZnGeP₂, ZnGeP₂ at 1.9 Å"], "other_endings": [], "bonding": "shortest distance across 1.92 Å (Ge–F, the film's atom first); contacts within 1.17 times their covalent radii and 0.7 Å of both atoms' shortest: Ge–F 2.4 per nm² at 1.92 Å, P–Ca 4.8 per nm² at 2.91–3.01 Å", "structure": {"cell_A": [[3.837, 5.427, 0.0], [-3.837, 5.427, 0.0], [0.0, 0.0, 56.0]], "symbols": "Ca F F Ca F F Ca F F Ca F F Ca F F Ca F F Ca F F Ca F F Ca F F Ca F F Ca F F Ca F F Ca F F Ca F F Ca F F Ca F F Ca F F Ca F F Ca F F Ca F F P Zn Ge P P Zn Ge P P Zn Ge P P Zn Ge P P Zn Ge P P Zn Ge P P Zn Ge P P Zn Ge P P Zn Ge P P Zn Ge P P Zn Ge P P Zn Ge P", "substrate_atoms": 60, "positions_from_the_learned_potential_A": [[-1.92, 8.14, 7.68], [0.0, 4.0, 7.5], [0.0, 1.43, 7.49], [-3.84, 5.43, 9.35], [-1.92, 6.78, 9.45], [1.92, 4.08, 9.45], [-1.92, 8.14, 11.37], [0.0, 4.07, 11.34], [0.0, 1.35, 11.33], [0.0, 0.0, 13.26], [-1.92, 6.78, 13.26], [1.92, 4.07, 13.26], [-1.92, 8.14, 15.18], [-0.0, 4.07, 15.18], [0.0, 1.36, 15.18], [0.0, 0.0, 17.1], [-1.92, 6.78, 17.1], [1.92, 4.07, 17.1], [1.92, 2.71, 19.02], [0.0, 4.07, 19.02], [-0.0, 1.36, 19.02], [3.83, 5.42, 20.9], [-1.92, 6.79, 21.05], [1.92, 4.07, 20.95], [1.92, 2.76, 22.89], [-0.01, 4.07, 22.79], [-0.03, 1.38, 23.12], [0.06, 10.72, 24.82], [-1.88, 6.62, 25.38], [1.94, 4.26, 24.56], [-1.92, 2.71, 7.68], [0.0, 9.43, 7.5], [0.0, 6.85, 7.49], [0.0, 5.43, 9.35], [1.92, 6.78, 9.45], [-1.92, 4.08, 9.45], [-1.92, 2.71, 11.37], [0.0, 9.5, 11.34], [0.0, 6.78, 11.33], [-0.0, 5.43, 13.26], [1.92, 6.78, 13.26], [-1.92, 4.07, 13.26], [-1.92, 2.71, 15.18], [-0.0, 9.5, 15.18], [0.0, 6.78, 15.18], [0.0, 5.43, 17.1], [1.92, 6.78, 17.1], [-1.92, 4.07, 17.1], [1.92, 8.14, 19.02], [0.0, 9.5, 19.02], [-0.0, 6.78, 19.02], [0.0, 5.42, 20.91], [1.92, 6.78, 20.99], [-1.92, 4.09, 20.91], [-1.92, 2.77, 22.79], [0.01, 9.51, 22.78], [0.03, 6.8, 23.09], [-0.05, 5.27, 24.81], [1.86, 6.61, 25.75], [-1.94, 4.06, 24.59], [1.87, 6.19, 48.51], [-0.09, 10.48, 47.82], [0.09, 5.1, 47.79], [-1.88, 6.19, 48.28], [-0.03, 3.33, 46.31], [1.91, 7.36, 46.4], [-1.94, 7.44, 46.31], [-0.0, 8.76, 46.26], [-1.94, 6.08, 44.38], [-0.02, 4.71, 44.36], [0.0, 10.13, 44.37], [1.93, 6.06, 44.38], [0.0, 8.77, 42.48], [-1.93, 7.41, 42.46], [1.91, 7.41, 42.46], [-0.03, 3.34, 42.45], [1.89, 6.05, 40.57], [-0.01, 10.12, 40.55], [-0.01, 4.7, 40.55], [-1.92, 6.05, 40.54], [0.0, 3.34, 38.66], [1.91, 7.41, 38.64], [-1.93, 7.41, 38.64], [-0.03, 8.76, 38.63], [-1.95, 6.05, 36.74], [-0.01, 4.7, 36.73], [-0.01, 10.12, 36.73], [1.92, 6.05, 36.71], [0.0, 8.77, 34.83], [-1.93, 7.41, 34.82], [1.91, 7.41, 34.81], [-0.03, 3.34, 34.8], [1.89, 6.05, 32.92], [-0.01, 10.12, 32.9], [-0.01, 4.7, 32.91], [-1.92, 6.05, 32.89], [0.01, 3.34, 31.02], [1.9, 7.41, 30.98], [-1.92, 7.41, 30.97], [-0.03, 8.77, 31.0], [-1.92, 6.03, 29.09], [0.0, 4.65, 29.06], [-0.02, 10.14, 29.1], [1.9, 6.06, 29.06], [0.02, 8.87, 27.17], [-1.95, 7.57, 27.28], [1.99, 7.66, 27.36], [0.01, 3.45, 27.08]], "relaxed_positions_A": [[-1.92, 8.14, 7.68], [0.0, 4.0, 7.5], [0.0, 1.43, 7.49], [-3.84, 5.43, 9.35], [-1.92, 6.78, 9.45], [1.92, 4.08, 9.45], [-1.92, 8.14, 11.37], [0.0, 4.07, 11.34], [0.0, 1.35, 11.33], [0.0, 0.0, 13.26], [-1.92, 6.78, 13.26], [1.92, 4.07, 13.26], [-1.92, 8.14, 15.18], [0.0, 4.07, 15.18], [0.0, 1.36, 15.18], [0.0, 0.0, 17.1], [-1.92, 6.78, 17.1], [1.92, 4.07, 17.1], [1.92, 2.71, 19.02], [0.0, 4.07, 19.02], [0.0, 1.36, 19.02], [3.82, 5.42, 20.94], [-1.92, 6.78, 21.02], [1.92, 4.06, 20.92], [1.93, 2.7, 22.95], [-0.01, 4.01, 22.76], [-0.1, 1.33, 22.98], [0.07, 10.77, 24.76], [-1.89, 6.73, 24.94], [1.94, 4.37, 24.45], [-1.92, 2.71, 7.68], [0.0, 9.43, 7.5], [0.0, 6.85, 7.49], [0.0, 5.43, 9.35], [1.92, 6.78, 9.45], [-1.92, 4.08, 9.45], [-1.92, 2.71, 11.37], [0.0, 9.5, 11.34], [0.0, 6.78, 11.33], [0.0, 5.43, 13.26], [1.92, 6.78, 13.26], [-1.92, 4.07, 13.26], [-1.92, 2.71, 15.18], [0.0, 9.5, 15.18], [0.0, 6.78, 15.18], [0.0, 5.43, 17.1], [1.92, 6.78, 17.1], [-1.92, 4.07, 17.1], [1.92, 8.14, 19.02], [0.0, 9.5, 19.02], [0.0, 6.78, 19.02], [0.02, 5.42, 20.94], [1.92, 6.79, 20.92], [-1.92, 4.09, 20.88], [-1.92, 2.75, 22.76], [0.01, 9.45, 22.74], [0.1, 6.75, 22.96], [-0.07, 5.3, 24.73], [1.81, 6.64, 25.69], [-1.95, 4.09, 24.52], [1.9, 6.17, 48.45], [-0.06, 10.46, 47.76], [0.12, 5.08, 47.73], [-1.86, 6.17, 48.22], [0.0, 3.31, 46.25], [1.93, 7.34, 46.34], [-1.91, 7.42, 46.25], [0.02, 8.74, 46.2], [-1.92, 6.06, 44.33], [0.01, 4.69, 44.3], [0.03, 10.11, 44.31], [1.95, 6.04, 44.32], [0.03, 8.75, 42.42], [-1.9, 7.39, 42.4], [1.93, 7.39, 42.4], [0.0, 3.32, 42.39], [1.92, 6.03, 40.51], [0.02, 10.1, 40.49], [0.01, 4.68, 40.49], [-1.89, 6.04, 40.48], [0.03, 3.32, 38.6], [1.93, 7.39, 38.58], [-1.9, 7.39, 38.58], [0.0, 8.75, 38.57], [-1.92, 6.03, 36.68], [0.02, 4.68, 36.67], [0.01, 10.11, 36.67], [1.95, 6.04, 36.65], [0.03, 8.75, 34.77], [-1.9, 7.39, 34.76], [1.93, 7.39, 34.76], [0.0, 3.32, 34.74], [1.92, 6.03, 32.86], [0.02, 10.1, 32.85], [0.01, 4.68, 32.85], [-1.89, 6.04, 32.83], [0.03, 3.32, 30.95], [1.92, 7.4, 30.94], [-1.9, 7.39, 30.94], [-0.01, 8.77, 30.92], [-1.89, 6.0, 29.04], [0.03, 4.61, 28.98], [-0.01, 10.14, 29.04], [1.9, 6.05, 29.0], [0.02, 8.87, 27.09], [-1.96, 7.64, 27.39], [1.98, 7.65, 27.31], [-0.0, 3.43, 26.95]], "largest_force_eV_per_A": 0.064}, "run_times": ["structure search with the learned potential PET-MAD and D3 (108 atoms): 296 s on 16 vCPUs (AMD EPYC).", "r²SCAN+rVV10 potentials and edges of a bulk crystal in our DFT code, 2 runs (3 to 8 atoms): 5 to 9 s each on 16 vCPUs (AMD EPYC, Intel Xeon).", "HSE06 band edges of a bulk crystal in our DFT code, 2 runs (3 to 8 atoms): 5 to 21 s each on 16 vCPUs (AMD EPYC, Intel Xeon).", "r²SCAN+rVV10 relaxation of a slab in our DFT code, 3 runs (48 to 108 atoms): 49 to 639 s each on 16 vCPUs (AMD EPYC, Intel Xeon).", "r²SCAN+rVV10 single point of a slab in our DFT code, 3 runs (48 to 108 atoms): 30 to 139 s each on 16 vCPUs (AMD EPYC)."]}